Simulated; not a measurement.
{"title": "Diffusion of S through Mo₃Si, as an interstitial", "series": ["Light impurities in Mo₃Si, between the sites", "S in silicides, between the sites"], "method": "Plane-wave PAW DFT in VASP 6.6.1, in a neutral periodic cell of the ideal crystal, of fixed size, with no spin–orbit coupling. The supercells have no spin, though PBEsol tested the guest's main structures for a moment. The learned potentials PET-MAD-S 1.6 and PET-OMat-S 1.0 proposed structures and shaped the optimiser's steps, and give none of the values. r²SCAN relaxed them with quicker settings: a coarse 2×2×2 k-mesh, a smearing of 0.2 eV, a cutoff of 400 eV, and softer PAW datasets, some with fewer semicore shells. Those also gave the guest's force constants, by central differences with the host held still. Its final energies are single points at 500 eV, with the recommended or harder datasets, on a 4×4×4 mesh in the coarse mesh's density (Harris's energy), extrapolated from a smearing of 0.1 eV to none. For those each structure was given any symmetry that it had within 0.1 Å, and stretched to those datasets' lattice, which was relaxed at 800 eV. r²SCAN+rVV10, PBEsol and RPBE gave single points at those structures on the coarse mesh, stretched to each one's own lattice (for r²SCAN+rVV10 only to first order, by the pressure), and take r²SCAN's correction for the mesh and its force constants. Each relaxed its own gases and elements.", "search": "Between them the potentials found 10 forms and tried 72 paths. r²SCAN's runs on those that could matter numbered 9 for single points, 2 for relaxations and 3 for searches for saddles. Each new saddle that converged was followed down to its ends. Twenty random cases were searched again, harder and from another seed but with the same potentials. They gave no path that was over 0.02 eV (1%) lower. The guest may push out a host atom that stays near, but the crystal has no other defect. In a real film, grain boundaries are often much faster than the lattice.", "definitions": "A migration barrier is the highest saddle of the lowest path found on which the guest can travel without end in those directions, over its lowest form. Directions are on the conventional cell's three axes. The diffusivity is a lone interstitial's, from harmonic transition-state theory for each hop found, summed over the crystal's network of them. It counts only the guest's own vibrations, and leaves out the host's, tunnelling, recrossing, expansion, melting and changes of phase. The theory fails where a barrier is under a few kT, and an error of 0.1 eV is 0.75 decades at 400 °C. The activation energy and D₀ are those of the tangent to ln D against 1/kT. The permeability is the interstitials' steady flux times a film's thickness, with 1 bar of each named gas on one side and no guest on the other. It assumes a dilute solution, surfaces in equilibrium with the gases, and that no compound of the guest forms, so under a reactive gas it's only a coefficient, to be scaled down to the guest's real activity. A relaxation volume is the defect's swelling of the crystal at a fixed shape: the rise in the cell's pressure times its volume, over the bulk modulus for an even scaling of the perfect crystal. A free crystal's can differ much where the crystal is anisotropic or its atoms shift under pressure, and a small one even in sign. The strain energy is roughly what the even swelling would release, and hasn't been taken off.", "known_errors": "We found no sound measurement for this sort of guest and host, so these values are unchecked. In tests, a still finer mesh moved barriers by up to 0.04 eV (3%) in eight cases, harder datasets at 600 eV by up to 0.01 eV (1%) in six, and a self-consistent density by as much in five. The fine mesh's own correction can be 0.2 eV (about 10%), so the path that the coarse one chose may not be quite the lowest. The cell's size wasn't tested. Relaxation volumes come from the coarse mesh, and were up to 12% off for five interstitials, and probably about 20% for copper's vacancy, though one doubtful test gave 50%. A hop that seemed to lie well under the highest had only one single point, which can miss its top.", "host": {"name": "Mo₃Si", "structure": "Cr₃Si type (A15)", "space_group": "Pm-3n (223)", "r²SCAN lattice constants, Å": [4.89, 4.89, 4.89], "r²SCAN bulk modulus, under a uniform stretch with no relaxation, GPa": 265, "supercell": "128 sites, about 14 Å or more from their images", "formation energy, eV per atom": {"r²SCAN": -0.33, "r²SCAN+rVV10": -0.34, "PBEsol": -0.37, "RPBE": -0.31}, "r²SCAN mean Bader charges, e": {"Mo": 0.2, "Si": -0.61}}, "traps": "In r²SCAN, the Mo vacancy binds this guest by 5.74 eV. In r²SCAN, the Si vacancy binds this guest by 6.86 eV. With vacancies in equilibrium, r²SCAN has at most about 10^-27 of the guests as interstitials at 400 °C. So a measured diffusivity would be that much lower, unless the guest moves faster with vacancies, which wasn't calculated. Such traps lower the effective diffusivity, but not the steady permeation by interstitials.", "values": {"migration barrier in all three dimensions, eV": {"static": {"r²SCAN": 0.46, "r²SCAN+rVV10": 0.44, "PBEsol": 0.3, "RPBE": 0.36}, "with zero-point energies": {"r²SCAN": 0.44, "r²SCAN+rVV10": 0.42, "PBEsol": 0.28, "RPBE": 0.34}}, "agreement": "r²SCAN, r²SCAN+rVV10, PBEsol and RPBE put the lowest static barrier from 0.30 to 0.46 eV, a spread of 35% of r²SCAN's value. Only r²SCAN is at its own minimum and saddle, which may explain part of that.", "diffusivity": {"log₁₀ D, with D in m²/s": {"100 °C": {"r²SCAN": -12.7, "r²SCAN+rVV10": -12.5, "PBEsol": -10.6, "RPBE": -11.5}, "400 °C": {"r²SCAN": -10.0, "r²SCAN+rVV10": -9.9, "PBEsol": -8.8, "RPBE": -9.3}, "800 °C": {"r²SCAN": -8.7, "r²SCAN+rVV10": -8.7, "PBEsol": -8.0, "RPBE": -8.3}}, "activation energy at 400 °C, eV": {"r²SCAN": 0.45, "r²SCAN+rVV10": 0.44, "PBEsol": 0.3, "RPBE": 0.36}, "log₁₀ D₀ at 400 °C, with D₀ in m²/s": {"r²SCAN": -6.6, "r²SCAN+rVV10": -6.6, "PBEsol": -6.6, "RPBE": -6.6}}, "log₁₀ of the permeability, in atoms m⁻¹ s⁻¹": {"under S₂": {"100 °C": {"r²SCAN": -57.2, "r²SCAN+rVV10": -55.4, "PBEsol": -48.7, "RPBE": -54.4}, "400 °C": {"r²SCAN": -23.7, "r²SCAN+rVV10": -22.7, "PBEsol": -19.0, "RPBE": -22.1}, "800 °C": {"r²SCAN": -8.1, "r²SCAN+rVV10": -7.5, "PBEsol": -5.2, "RPBE": -7.2}}, "under H₂S and H₂": {"100 °C": {"r²SCAN": -65.1, "r²SCAN+rVV10": -63.3, "PBEsol": -58.7, "RPBE": -61.7}, "400 °C": {"r²SCAN": -27.0, "r²SCAN+rVV10": -26.0, "PBEsol": -23.5, "RPBE": -25.2}, "800 °C": {"r²SCAN": -9.3, "r²SCAN+rVV10": -8.7, "PBEsol": -7.1, "RPBE": -8.1}}}}, "the lowest form, in r²SCAN": {"form": "The guest lies 1.21 Å from the nearest site, which is one of Si. Site with no atom of its own within 0.7 Å: Si (1.2 Å from the guest). An atom of Si (2.0 Å from the guest) lies off the sites, or shares one.", "guest's nearest atoms' distances, Å": {"Si": [1.98], "Mo": [2.2, 2.26, 2.3, 2.5]}, "guest's Bader charge, e": -1.45, "guest's Bader volume, Å³": 14.4, "quanta of the guest's vibrations, meV": [38, 50, 67], "relaxation volume, Å³": 20.2, "strain energy of the fixed cell, eV": 0.18, "atoms around the guest (x y z from it, Å)": "Si -0.84 -1.24 1.29; Mo -0.60 2.06 -0.49; Mo 0.86 -0.87 -1.89; Mo 2.11 0.47 0.80; Mo -1.70 -0.75 -1.68; Mo -0.49 1.71 2.02; Mo 1.99 -2.01 0.80; Si 2.00 1.72 -1.69; Mo -2.99 0.48 0.83; Mo -0.50 -3.28 -0.43; Mo -0.47 1.70 -2.90; Mo 0.75 -0.80 3.32"}, "the highest saddle for travel in all three dimensions, in r²SCAN": {"on a hop in which": "the guest moves 1.88 Å", "form": "The guest lies 1.73 Å from the nearest site, which is one of Mo.", "guest's nearest atoms' distances, Å": {"Mo": [2.19, 2.19, 2.19], "Si": [2.37, 2.37]}, "guest's Bader charge, e": -1.24, "guest's Bader volume, Å³": 14.1, "quanta of the guest's vibrations across the path, meV": [57, 58], "relaxation volume, Å³": 19.1, "strain energy of the fixed cell, eV": 0.16, "atoms around the guest (x y z from it, Å)": "Mo 0.00 -1.55 -1.55; Mo 1.55 0.00 1.55; Mo -1.55 1.55 0.00; Si -1.37 -1.37 1.37; Si 1.37 1.37 -1.37; Mo 1.22 -2.45 1.20; Mo -2.45 -1.20 -1.22; Mo -1.20 1.22 2.45; Mo -1.22 1.20 -2.45; Mo 1.20 2.45 1.22; Mo 2.45 -1.22 -1.20"}, "path": {"about": "These hops can be repeated without end, with any steps between forms that differ by under 0.35 Å, which are taken to have no barrier and aren't listed. Energies here are r²SCAN's with the quicker settings, which can be 0.1 eV or more off, over form A, which is the lowest. A form with no energy wasn't fully relaxed in DFT, and its shape may be a learned potential's.", "forms": {"A": {"energy, eV": 0.0, "form": "The guest lies 1.21 Å from the nearest site, which is one of Si. Site with no atom of its own within 0.7 Å: Si (1.2 Å from the guest). An atom of Si (2.0 Å from the guest) lies off the sites, or shares one.", "guest's nearest atoms' distances, Å": {"Si": [1.98], "Mo": [2.2, 2.26, 2.3, 2.5]}}, "B": {"energy, eV": null, "form": "The guest lies 1.23 Å from the nearest site, which is one of Si. Site with no atom of its own within 0.7 Å: Si (1.2 Å from the guest). An atom of Si (2.0 Å from the guest) lies off the sites, or shares one.", "guest's nearest atoms' distances, Å": {"Si": [1.99], "Mo": [2.24, 2.25, 2.25]}}, "C": {"energy, eV": 0.04, "form": "The guest lies 1.33 Å from the nearest site, which is one of Si.", "guest's nearest atoms' distances, Å": {"Si": [2.01], "Mo": [2.16, 2.29, 2.32, 2.54]}}}, "hops": [{"from": "B", "to": "C", "top, eV": null, "note": "No saddle was shown to join these forms. The path is a learned potential's or a straight one, which DFT checked only by single points."}, {"from": "C", "to": "B", "top, eV": null, "note": "No saddle was shown to join these forms. The path is a learned potential's or a straight one, which DFT checked only by single points."}, {"from": "A", "to": "A", "in which": "the guest moves 1.88 Å", "top, eV": 0.47}]}, "run_times": ["a perfect crystal, relaxed in r²SCAN in VASP, 4 runs (1 to 8 atoms): 74 to 553 s each on 32 vCPUs (AMD EPYC, Intel Xeon).", "a perfect crystal, relaxed in PBEsol in VASP, 3 runs (1 to 8 atoms): 35 to 186 s each on 32 vCPUs (AMD EPYC).", "a perfect crystal, relaxed in RPBE in VASP, 3 runs (1 to 8 atoms): 33 to 226 s each on 32 vCPUs (AMD EPYC, Intel Xeon).", "a perfect crystal, relaxed in r²SCAN+rVV10 in VASP, 3 runs (1 to 8 atoms): 50 to 246 s each on 32 vCPUs (AMD EPYC).", "a reference gas, relaxed in r²SCAN in VASP, with its vibrations, 3 runs (2 to 3 atoms): 197 to 384 s each on 16 vCPUs (AMD EPYC).", "a reference gas, relaxed in PBEsol in VASP, with its vibrations, 3 runs (2 to 3 atoms): 159 to 232 s each on 16 vCPUs (AMD EPYC).", "a reference gas, relaxed in RPBE in VASP, with its vibrations, 3 runs (2 to 3 atoms): 90 to 222 s each on 16 vCPUs (AMD EPYC, Intel Xeon).", "a reference gas, relaxed in r²SCAN+rVV10 in VASP, with its vibrations, 3 runs (2 to 3 atoms): 550 to 1,131 s each on 16 vCPUs (AMD EPYC, Intel Xeon).", "single points in r²SCAN and r²SCAN+rVV10 in VASP, with Bader charges by critic2, and r²SCAN's levels on the fine mesh, 5 runs (128 to 129 atoms): 6,323 to 13,570 s each on 32 vCPUs (AMD EPYC, Intel Xeon).", "a PBEsol single point in VASP, on the coarse mesh, 5 runs (128 to 129 atoms): 1,511 to 2,170 s each on 16 vCPUs (AMD EPYC, Intel Xeon).", "a RPBE single point in VASP, on the coarse mesh, 5 runs (128 to 129 atoms): 1,518 to 2,675 s each on 16 vCPUs (AMD EPYC).", "a search for forms and paths with the learned potential PET-MAD-S 1.6, which only proposes structures (129 atoms): 1,052 s on 8 vCPUs (AMD EPYC).", "a search for forms and paths with the learned potential PET-OMat-S 1.0, which only proposes structures (129 atoms): 684 s on 8 vCPUs (AMD EPYC).", "the choice of the next runs, with any further paths from the learned potential PET-MAD-S 1.6, 6 runs: 1 to 896 s each on 4 vCPUs (AMD EPYC, Intel Xeon).", "a r²SCAN single point in VASP, to screen a proposed structure, 9 runs (129 atoms): 982 to 1,328 s each on 16 vCPUs (AMD EPYC, Intel Xeon).", "a r²SCAN relaxation in VASP, with the guest's force constants, 2 runs (129 atoms): 2,860 to 16,902 s each on 32 vCPUs (AMD EPYC).", "a r²SCAN search for a saddle in VASP, with the guest's force constants and a descent to its ends, 3 runs (129 atoms): 4,753 to 7,911 s each on 32 vCPUs (AMD EPYC, Intel Xeon).", "a single point in VASP, with no result as it stopped with an error: 17,618 s on 32 vCPUs (AMD EPYC).", "PBEsol single points in VASP, with and without spin, 2 runs (129 atoms): 3,645 to 4,355 s each on 16 vCPUs (AMD EPYC, Intel Xeon)."]}